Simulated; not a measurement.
{"material": "Pmmn Cu₃Sn(100) on P4₂/mnm SnO₂(101)", "family": "metals on semiconductors and insulators", "design": {"substrate": "SnO2", "film": "Cu3Sn", "fit": 1}, "method": "One abrupt interface between two stoichiometric slabs in vacuum, at 0 K, with the film strained to the substrate. Indices are on the axes of each space group's standard setting. Each crystal was relaxed beforehand in r²SCAN+rVV10 in VASP. The learned potential PET-MAD ranked its faces and endings, and with D3 chose the arrangement, and but for magnetic metals and some other magnets set the film's thinning and inner displacements and each slab's far face, which DFT holds as they are. r²SCAN+rVV10 in our DFT code (PAW, 480 eV, dipole correction) relaxed up to 6 Å on each side of the interface, and the same atoms of each slab alone, for up to three pairs of endings. The values are those of the pair with the highest work of separation less the cost of its two cuts, which is the potential's less what the bare slabs gain in DFT. Band edges are those of the unstrained bulk crystals in HSE06, plus any spin–orbit shift from r²SCAN in VASP, lined up by the atoms' potentials in each slab's middle, and followed to the interface along any field there.", "check_against_measurements": {"summary": "The barriers were compared with published measurements on 249 pairs, whatever face was measured and with a pair's two barriers related by its measured gap, and were 0.45 eV off for electrons and 0.53 for holes (root mean square), with the largest misses on wide gaps. Their differences between two substrates under one metal beat predicting none, though for electrons only narrowly without the gaps of over 5 eV, but those between two metals on one substrate didn't: they were 0.44 eV off against 0.38, though 70% of those measured at 0.2 eV or more had the right sign. The works were compared with those of 62 pairs, mostly from liquid drops on ceramics or glass and then raised by 28% (the median by which the solid metals' calculated surface energies exceed their liquids' measured surface tensions), and were 0.76 J/m² too high on average, most of all on nitrides, SiC and diamond, and their differences were worse than predicting none (1.04 against 0.54 J/m²). The dipole is unchecked. Where two metals' barriers were calculated to differ by 0.65 eV or more, the measured difference was typically a third of that, so a ranking of metals is the calculation's, and may not hold in real contacts. The 25 electron barriers that were calculated at 0.6 eV or less, with 1.5 eV or more for holes, were 0.5 eV too low on average. About a fifth of the library was added after this comparison: most of its magnets, ordered alloys and semimetals, every crystal of over 24 atoms, and those with Pr, Nd or a noble gas. Eleven electron barriers with those metals, seven of them Cr's, were then 0.77 eV off, or 0.43 without Cr on BN, which was 2.2 eV too low. Three more were stopped unfinished.", "properties": {"electron barrier": {"bar": "missed, with an error in a change of substrate of 0.63 eV, against a bar of 0.40 and 1.31 for predicting no change", "least_change_taken_as_resolved": "0.65 eV"}, "hole barrier": {"bar": "missed, with an error in a change of substrate of 0.80 eV, against a bar of 0.40 and 1.71 for predicting no change", "least_change_taken_as_resolved": "0.8 eV"}}, "failed": {"a barrier's change between two metals on one substrate": "an error of 0.44 eV, against a bar of 0.40 and 0.38 for predicting no change", "work of separation": "an error in a change of 1.04 J/m², against a bar of 0.45 and 0.54 for predicting no change"}}, "known_limit": "Against measurements of liquid metals on crystals with a gap, this method's works of separation did worse than predicting no change. They are those of ideal, clean faces, and can be many times the measured ones, above all on diamond, SiC and nitrides.", "warnings": ["Nothing tests how far the two crystals would react in time, or whether this interface could be grown. Other faces, endings or oxygen contents can give very different values."], "caution": "Some of these results are doubtful; see the notes after them.", "substrate": {"formula": "SnO2", "space_group": "P4_2/mnm", "lattice_lengths_A": [4.752, 4.752, 3.205], "face": "(101)", "cells_in_the_ending": 1, "outer_planes_before_relaxing": "O₂, Sn₂ at 0.8 Å, O₂ at 1.6 Å, O₂ at 2.7 Å", "on_the_relaxed_bare_face": "each element's outermost atom lies at a depth of 0.0 Å for O and 0.9 Å for Sn", "hse06_gap_eV": 2.85, "r2scan_rvv10_gap_without_spin_orbit_coupling_eV": 1.75, "spin_orbit_coupling_included": true, "bare_ionisation_energy_eV": 8.7, "bare_electron_affinity_eV": 5.85}, "film": {"formula": "Cu3Sn", "space_group": "Pmmn", "lattice_lengths_A": [4.282, 5.459, 4.757], "face": "(100)", "cells_in_the_ending": 1, "outer_planes_before_relaxing": "Cu₃Sn, Cu₃Sn at 2.1 Å", "on_the_relaxed_bare_face": "each element's outermost atom lies at a depth of 0.0 Å for Sn and 0.3 Å for Cu", "note": "The lattice lengths are the unstrained crystal's, and the bare levels the strained film's.", "bare_work_function_eV": 4.71}, "fit": "1 cell of Cu₃Sn(100) on 1 of SnO₂(101), with [001] along [010], in 27.2 Å² and 66 atoms; the film is strained by +5.0% and −0.1% in the plane and −1.9% along its normal", "values": {"electron_barrier_eV": 0.03, "hole_barrier_eV": 2.82, "work_of_separation_J_per_m2": 1.73, "shortest_distance_across_A": 1.96, "interface_dipole_eV": -1.17}, "standard_errors": {"electron_barrier_eV": 0.2, "hole_barrier_eV": 0.2, "interface_dipole_eV": 0.2}, "definitions": {"electron_barrier_eV": "The substrate's conduction edge less the Fermi level.", "hole_barrier_eV": "The Fermi level less the substrate's valence edge.", "work_of_separation_J_per_m2": "The energy to part the interface into two relaxed slabs, with the film still strained.", "shortest_distance_across_A": "The shortest distance between an atom of the substrate and one of the film.", "interface_dipole_eV": "How far joining raises the film's levels against the substrate's, from where a common vacuum level puts them.", "standard_errors": "Rough allowances for tied endings, a field in a slab, charge in r²SCAN's bands or a semimetal's gap on the k-mesh. They aren't statistical, and leave out the method's own error."}, "search": ["the learned potential PET-MAD, with D3's dispersion, relaxed 32 placings, and has a work of separation of 1.81 J/m² for this one", "SnO₂ ends, before relaxing and in one cell of its face, in O₂, Sn₂ at 0.8 Å, O₂ at 1.6 Å, O₂ at 2.7 Å", "Cu₃Sn ends, before relaxing and in one cell of its face, in Cu₃Sn, Cu₃Sn at 2.1 Å"], "other_endings": [], "bonding": "shortest distance across 1.96 Å (Cu–O, the film's atom first); contacts within 1.17 times their covalent radii and 0.7 Å of both atoms' shortest: Cu–O 7.3 per nm² at 1.96 Å, Sn–Sn 3.7 per nm² at 2.89 Å", "structure": {"cell_A": [[4.752, 0.0, 0.0], [0.0, 5.732, 0.0], [0.0, 0.0, 43.2]], "symbols": "O O Sn Sn O O O O Sn Sn O O O O Sn Sn O O O O Sn Sn O O O O Sn Sn O O O O Sn Sn O O O O Sn Sn O O Cu Cu Cu Sn Cu Cu Cu Sn Cu Cu Cu Sn Cu Cu Cu Sn Cu Cu Cu Sn Cu Cu Cu Sn", "substrate_atoms": 42, "positions_from_the_learned_potential_A": [[1.49, 3.85, 6.53], [0.88, 0.99, 6.53], [0.18, 5.09, 7.4], [2.19, 2.23, 7.4], [3.29, 0.51, 8.1], [3.84, 3.38, 8.1], [1.46, 2.03, 9.28], [0.92, 4.89, 9.29], [4.72, 3.22, 10.01], [2.41, 0.36, 10.01], [3.3, 4.43, 10.83], [3.82, 1.57, 10.83], [1.45, 0.23, 11.86], [0.92, 3.1, 11.86], [0.0, 1.44, 12.67], [2.38, 4.3, 12.67], [3.3, 2.64, 13.48], [3.83, 5.51, 13.48], [1.45, 4.17, 14.52], [0.92, 1.31, 14.52], [0.0, 5.38, 15.33], [2.38, 2.51, 15.33], [3.3, 0.85, 16.14], [3.83, 3.71, 16.14], [1.45, 2.38, 17.17], [0.92, 5.25, 17.17], [0.0, 3.58, 17.98], [2.38, 0.72, 17.98], [3.3, 4.79, 18.8], [3.83, 1.92, 18.8], [1.46, 0.58, 19.84], [0.92, 3.45, 19.84], [0.0, 1.77, 20.62], [2.37, 4.65, 20.62], [3.31, 2.99, 21.43], [3.82, 0.13, 21.47], [1.44, 4.49, 22.49], [0.89, 1.66, 22.51], [4.71, 5.68, 23.3], [2.42, 2.81, 23.23], [3.27, 1.22, 24.14], [3.75, 4.06, 24.15], [3.85, 5.71, 36.27], [1.82, 4.13, 36.35], [1.82, 1.57, 36.35], [4.18, 2.85, 36.67], [1.04, 2.85, 34.3], [3.37, 4.18, 34.33], [3.37, 1.51, 34.33], [1.03, 5.71, 34.39], [3.98, 5.71, 32.3], [1.82, 4.25, 32.26], [1.82, 1.44, 32.26], [4.17, 2.85, 32.19], [1.21, 2.85, 30.15], [3.31, 4.37, 30.18], [3.31, 1.32, 30.18], [0.95, 5.71, 30.18], [4.02, 5.7, 28.05], [1.82, 4.3, 28.09], [1.83, 1.41, 28.1], [4.16, 2.84, 28.14], [1.15, 2.86, 26.12], [3.32, 4.21, 26.05], [3.36, 1.45, 26.08], [1.04, 0.0, 25.96]], "relaxed_positions_A": [[1.49, 3.85, 6.53], [0.88, 0.99, 6.53], [0.18, 5.09, 7.4], [2.19, 2.23, 7.4], [3.29, 0.51, 8.1], [3.84, 3.38, 8.1], [1.46, 2.03, 9.28], [0.92, 4.89, 9.29], [4.72, 3.22, 10.01], [2.41, 0.36, 10.01], [3.3, 4.43, 10.83], [3.82, 1.57, 10.83], [1.45, 0.23, 11.86], [0.92, 3.1, 11.86], [0.0, 1.44, 12.67], [2.38, 4.3, 12.67], [3.3, 2.64, 13.48], [3.83, 5.51, 13.48], [1.45, 4.17, 14.52], [0.92, 1.31, 14.52], [0.0, 5.38, 15.33], [2.38, 2.51, 15.33], [3.3, 0.85, 16.14], [3.83, 3.71, 16.14], [1.45, 2.38, 17.17], [0.92, 5.25, 17.17], [0.0, 3.58, 17.98], [2.38, 0.72, 17.98], [3.3, 4.79, 18.8], [3.83, 1.92, 18.8], [1.45, 0.59, 19.83], [0.93, 3.45, 19.82], [0.0, 1.79, 20.64], [2.37, 4.66, 20.63], [3.31, 3.01, 21.43], [3.81, 0.14, 21.46], [1.42, 4.49, 22.47], [0.91, 1.67, 22.49], [4.71, 5.7, 23.31], [2.41, 2.83, 23.25], [3.3, 1.25, 24.13], [3.73, 4.08, 24.15], [3.86, 5.7, 36.31], [1.83, 4.12, 36.39], [1.83, 1.56, 36.39], [4.19, 2.84, 36.71], [1.05, 2.84, 34.34], [3.38, 4.17, 34.37], [3.37, 1.5, 34.37], [1.04, 5.7, 34.43], [3.99, 5.7, 32.34], [1.83, 4.24, 32.3], [1.83, 1.43, 32.3], [4.18, 2.84, 32.23], [1.26, 2.84, 30.17], [3.3, 4.39, 30.22], [3.3, 1.28, 30.22], [0.93, 5.7, 30.24], [4.03, 5.69, 28.05], [1.84, 4.32, 28.12], [1.83, 1.37, 28.13], [4.15, 2.84, 28.21], [1.13, 2.85, 26.17], [3.32, 4.18, 26.06], [3.35, 1.46, 26.08], [1.04, -0.01, 25.99]], "largest_force_eV_per_A": 0.034}, "notes_on_the_results": {"warnings": ["The Fermi level has reached r²SCAN's own conduction band, whose carriers hold it back, so the barriers are less sure. The edges are read just behind the relaxed atoms."]}, "run_times": ["structure search with the learned potential PET-MAD and D3 (66 atoms): 123 s on 16 vCPUs (AMD EPYC).", "r²SCAN+rVV10 potentials and edges of a bulk crystal in our DFT code (6 atoms): 6 s on 16 vCPUs (Intel Xeon).", "HSE06 band edges of a bulk crystal in our DFT code (6 atoms): 5 s on 16 vCPUs (AMD EPYC).", "r²SCAN+rVV10 relaxation of a slab in our DFT code, 3 runs (24 to 66 atoms): 34 to 221 s each on 16 vCPUs (AMD EPYC, Intel Xeon).", "r²SCAN+rVV10 single point of a slab in our DFT code, 3 runs (24 to 66 atoms): 42 to 228 s each on 16 vCPUs (Intel Xeon)."]}